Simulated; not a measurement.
{"series": "Wet etching by F⁻, with 3 further water molecules: Si(OH)₂R–OSiH₃", "what_changes": "the group R on the centre", "about": "These values are gathered from the members' own records, and the series may have further members that aren't given here. A pair of members is compared in the methods that have both. The methods disagree on it if two put it in opposite orders, each by more than any stated margin, and it's otherwise too close to tell if one is within that margin. Signs are counted likewise. A percentage is null where the mean size is within the margin. Agreement between methods doesn't show that they're right.", "quantities": [{"quantity": "the free-energy barrier at 25 °C, in kJ/mol, as the largest rise from the separate reactants, their complex or an intermediate", "methods_and_checks": ["Each cluster is a free molecule, whose name gives the bond that breaks after a dash, or as atoms 1 and 2 of its SMILES, and one step's rate isn't a film's etch rate. The functionals' values are def2-TZVPD single points by PySCF 2.15.1, in SMD water unless another continuum is named, on B3LYP-D4's structures, which a learned potential proposed, and with B3LYP-D4's vibrations. Any CCSD(T) is Psi4 1.11's DLPNO, with MP2's correction to the basis limit and ωB97M-V's solvation. The separate reactants are the cluster alone, and the etchant with its waters, each at 1 mol/L but for water, which is pure. Every method's barrier is along the path whose top is the lowest found by ωB97M-V, though it may start from a minimum beside that path, and every method's highest free energy is on that same path, which needn't be the lowest by the other methods. These calculations missed their check against measurements. ωB97M-V's barriers are 13 kJ/mol (17%) off on average for molecules in water, and order 49 of 53 clearly different pairs rightly, but its differences are about as far off as the measured ones are large. Against films' etch rates it's 27 kJ/mol (30%) off for Si, Ge and their compounds, and 44 (54%) too low for metals' oxides. It orders only 24 of 35 clear pairs of films rightly, and wrongly makes nitride faster than silica in dilute HF, and Ge slower than Si in H₂O₂."], "members": [{"member": "Si(CH₃)(OH)₂–OSiH₃", "note": "Associative.", "ωB97M-V": 64.0, "PBE0-D3(BJ)": 66.6, "r²SCAN-D4": 56.5, "LC-ωPBE-D3(BJ)": 74.8, "CCSD(T)": 67.0, "ωB97M-V in C-PCM": 60.1}, {"member": "Si(C₂H₅)(OH)₂–OSiH₃", "note": "Associative.", "ωB97M-V": 67.7, "PBE0-D3(BJ)": 72.3, "r²SCAN-D4": 61.4, "LC-ωPBE-D3(BJ)": 78.8, "ωB97M-V in C-PCM": 64.7}, {"member": "Si(C₃H₇)(OH)₂–OSiH₃", "note": "Associative.", "ωB97M-V": 65.8, "PBE0-D3(BJ)": 70.7, "r²SCAN-D4": 59.9, "LC-ωPBE-D3(BJ)": 77.0, "ωB97M-V in C-PCM": 62.8}, {"member": "Si(CH(CH₃)₂)(OH)₂–OSiH₃", "note": "Associative.", "ωB97M-V": 70.5, "PBE0-D3(BJ)": 76.1, "r²SCAN-D4": 63.7, "LC-ωPBE-D3(BJ)": 82.8, "ωB97M-V in C-PCM": 67.6}, {"member": "Si(C(CH₃)₃)(OH)₂–OSiH₃", "note": "Associative.", "ωB97M-V": 83.3, "PBE0-D3(BJ)": 90.1, "r²SCAN-D4": 77.3, "LC-ωPBE-D3(BJ)": 96.8, "ωB97M-V in C-PCM": 80.5}, {"member": "Si(CH=CH₂)(OH)₂–OSiH₃", "note": "Associative.", "ωB97M-V": 59.9, "PBE0-D3(BJ)": 61.3, "r²SCAN-D4": 50.4, "LC-ωPBE-D3(BJ)": 69.8, "CCSD(T)": 63.5, "ωB97M-V in C-PCM": 56.4}, {"member": "Si(C₆H₅)(OH)₂–OSiH₃", "note": "Associative.", "ωB97M-V": 57.7, "PBE0-D3(BJ)": 61.3, "r²SCAN-D4": 51.0, "LC-ωPBE-D3(BJ)": 66.6, "ωB97M-V in C-PCM": 55.3}, {"member": "Si(CF₃)(OH)₂–OSiH₃", "note": "Associative.", "ωB97M-V": 82.1, "PBE0-D3(BJ)": 69.3, "r²SCAN-D4": 66.8, "LC-ωPBE-D3(BJ)": 81.1, "ωB97M-V in C-PCM": 72.1}, {"member": "Si(CH₂CH₂CF₃)(OH)₂–OSiH₃", "note": "Associative.", "ωB97M-V": 64.1, "PBE0-D3(BJ)": 68.7, "r²SCAN-D4": 57.5, "LC-ωPBE-D3(BJ)": 76.2, "ωB97M-V in C-PCM": 59.6}, {"member": "Si(CH₂Cl)(OH)₂–OSiH₃", "note": "Associative.", "ωB97M-V": 61.9, "PBE0-D3(BJ)": 63.8, "r²SCAN-D4": 52.4, "LC-ωPBE-D3(BJ)": 73.9, "CCSD(T)": 64.7, "ωB97M-V in C-PCM": 56.0}, {"member": "Si(CH₂OH)(OH)₂–OSiH₃", "note": "Associative.", "ωB97M-V": 54.7, "PBE0-D3(BJ)": 52.0, "r²SCAN-D4": 43.2, "LC-ωPBE-D3(BJ)": 65.1, "CCSD(T)": 56.5, "ωB97M-V in C-PCM": 50.4}, {"member": "Si(CH₂NH₂)(OH)₂–OSiH₃", "note": "Associative.", "ωB97M-V": 57.9, "PBE0-D3(BJ)": 56.6, "r²SCAN-D4": 49.4, "LC-ωPBE-D3(BJ)": 66.4, "ωB97M-V in C-PCM": 54.8}, {"member": "Si((CH₂)₃NH₂)(OH)₂–OSiH₃", "note": "Associative.", "ωB97M-V": 70.4, "PBE0-D3(BJ)": 79.7, "r²SCAN-D4": 67.5, "LC-ωPBE-D3(BJ)": 84.8, "ωB97M-V in C-PCM": 68.6}, {"member": "Si(CH₂SiH₃)(OH)₂–OSiH₃", "note": "Associative.", "ωB97M-V": 64.9, "PBE0-D3(BJ)": 68.7, "r²SCAN-D4": 57.9, "LC-ωPBE-D3(BJ)": 75.9, "ωB97M-V in C-PCM": 62.4}], "agreement": {"margin": 4.0, "all methods": {"on_each_member's_sign": {"agree": 14, "disagree": 0}, "on_each_pair's_order": {"agree": 55, "disagree": 2, "too_close_to_tell": 34}}, "PBE0-D3(BJ) against ωB97M-V": {"on_each_member's_sign": {"agree": 14, "disagree": 0}, "on_each_pair's_order": {"agree": 58, "disagree": 2, "too_close_to_tell": 31}, "mean_difference": 2.31, "mean_absolute_difference_as_percent_of_the_mean_size": 7.1, "mean_absolute_difference_in_changes_between_members_as_percent_of_their_mean_size": 57.8}, "r²SCAN-D4 against ωB97M-V": {"on_each_member's_sign": {"agree": 14, "disagree": 0}, "on_each_pair's_order": {"agree": 62, "disagree": 0, "too_close_to_tell": 29}, "mean_difference": -7.86, "mean_absolute_difference_as_percent_of_the_mean_size": 11.9, "mean_absolute_difference_in_changes_between_members_as_percent_of_their_mean_size": 33.5}, "LC-ωPBE-D3(BJ) against ωB97M-V": {"on_each_member's_sign": {"agree": 14, "disagree": 0}, "on_each_pair's_order": {"agree": 63, "disagree": 0, "too_close_to_tell": 28}, "mean_difference": 10.4, "mean_absolute_difference_as_percent_of_the_mean_size": 15.9, "mean_absolute_difference_in_changes_between_members_as_percent_of_their_mean_size": 36.0}, "ωB97M-V in C-PCM against ωB97M-V": {"on_each_member's_sign": {"agree": 14, "disagree": 0}, "on_each_pair's_order": {"agree": 62, "disagree": 0, "too_close_to_tell": 29}, "mean_difference": -3.83, "mean_absolute_difference_as_percent_of_the_mean_size": 5.8, "mean_absolute_difference_in_changes_between_members_as_percent_of_their_mean_size": 20.9}, "CCSD(T) against ωB97M-V": {"on_each_member's_sign": {"agree": 4, "disagree": 0}, "on_each_pair's_order": {"agree": 3, "disagree": 0, "too_close_to_tell": 3}, "mean_difference": 2.8, "mean_absolute_difference_as_percent_of_the_mean_size": 4.7, "mean_absolute_difference_in_changes_between_members_as_percent_of_their_mean_size": 18.7}}}, {"quantity": "the path's highest free energy above the separate reactants at 25 °C, in kJ/mol", "methods_and_checks": ["Each cluster is a free molecule, whose name gives the bond that breaks after a dash, or as atoms 1 and 2 of its SMILES, and one step's rate isn't a film's etch rate. The functionals' values are def2-TZVPD single points by PySCF 2.15.1, in SMD water unless another continuum is named, on B3LYP-D4's structures, which a learned potential proposed, and with B3LYP-D4's vibrations. Any CCSD(T) is Psi4 1.11's DLPNO, with MP2's correction to the basis limit and ωB97M-V's solvation. The separate reactants are the cluster alone, and the etchant with its waters, each at 1 mol/L but for water, which is pure. Every method's barrier is along the path whose top is the lowest found by ωB97M-V, though it may start from a minimum beside that path, and every method's highest free energy is on that same path, which needn't be the lowest by the other methods. These calculations missed their check against measurements. ωB97M-V's barriers are 13 kJ/mol (17%) off on average for molecules in water, and order 49 of 53 clearly different pairs rightly, but its differences are about as far off as the measured ones are large. Against films' etch rates it's 27 kJ/mol (30%) off for Si, Ge and their compounds, and 44 (54%) too low for metals' oxides. It orders only 24 of 35 clear pairs of films rightly, and wrongly makes nitride faster than silica in dilute HF, and Ge slower than Si in H₂O₂."], "members": [{"member": "Si(CH₃)(OH)₂–OSiH₃", "ωB97M-V": 64.0, "PBE0-D3(BJ)": 66.6, "r²SCAN-D4": 56.5, "LC-ωPBE-D3(BJ)": 74.8, "CCSD(T)": 67.0, "ωB97M-V in C-PCM": 60.1}, {"member": "Si(C₂H₅)(OH)₂–OSiH₃", "ωB97M-V": 67.7, "PBE0-D3(BJ)": 72.3, "r²SCAN-D4": 61.4, "LC-ωPBE-D3(BJ)": 78.8, "ωB97M-V in C-PCM": 64.7}, {"member": "Si(C₃H₇)(OH)₂–OSiH₃", "ωB97M-V": 65.8, "PBE0-D3(BJ)": 70.7, "r²SCAN-D4": 59.9, "LC-ωPBE-D3(BJ)": 77.0, "ωB97M-V in C-PCM": 62.8}, {"member": "Si(CH(CH₃)₂)(OH)₂–OSiH₃", "ωB97M-V": 70.5, "PBE0-D3(BJ)": 76.1, "r²SCAN-D4": 63.7, "LC-ωPBE-D3(BJ)": 82.8, "ωB97M-V in C-PCM": 67.6}, {"member": "Si(C(CH₃)₃)(OH)₂–OSiH₃", "ωB97M-V": 83.3, "PBE0-D3(BJ)": 90.1, "r²SCAN-D4": 77.3, "LC-ωPBE-D3(BJ)": 96.8, "ωB97M-V in C-PCM": 80.5}, {"member": "Si(CH=CH₂)(OH)₂–OSiH₃", "ωB97M-V": 59.9, "PBE0-D3(BJ)": 61.3, "r²SCAN-D4": 50.4, "LC-ωPBE-D3(BJ)": 69.8, "CCSD(T)": 63.5, "ωB97M-V in C-PCM": 56.4}, {"member": "Si(C₆H₅)(OH)₂–OSiH₃", "ωB97M-V": 57.7, "PBE0-D3(BJ)": 61.3, "r²SCAN-D4": 51.0, "LC-ωPBE-D3(BJ)": 66.6, "ωB97M-V in C-PCM": 55.3}, {"member": "Si(CF₃)(OH)₂–OSiH₃", "ωB97M-V": 58.2, "PBE0-D3(BJ)": 56.0, "r²SCAN-D4": 42.8, "LC-ωPBE-D3(BJ)": 69.9, "ωB97M-V in C-PCM": 46.2}, {"member": "Si(CH₂CH₂CF₃)(OH)₂–OSiH₃", "ωB97M-V": 64.1, "PBE0-D3(BJ)": 68.7, "r²SCAN-D4": 57.5, "LC-ωPBE-D3(BJ)": 76.2, "ωB97M-V in C-PCM": 59.6}, {"member": "Si(CH₂Cl)(OH)₂–OSiH₃", "ωB97M-V": 61.9, "PBE0-D3(BJ)": 63.8, "r²SCAN-D4": 52.4, "LC-ωPBE-D3(BJ)": 73.9, "CCSD(T)": 64.7, "ωB97M-V in C-PCM": 56.0}, {"member": "Si(CH₂OH)(OH)₂–OSiH₃", "ωB97M-V": 54.7, "PBE0-D3(BJ)": 52.0, "r²SCAN-D4": 43.2, "LC-ωPBE-D3(BJ)": 65.1, "CCSD(T)": 56.5, "ωB97M-V in C-PCM": 50.4}, {"member": "Si(CH₂NH₂)(OH)₂–OSiH₃", "ωB97M-V": 57.9, "PBE0-D3(BJ)": 56.6, "r²SCAN-D4": 45.9, "LC-ωPBE-D3(BJ)": 66.4, "ωB97M-V in C-PCM": 54.8}, {"member": "Si((CH₂)₃NH₂)(OH)₂–OSiH₃", "ωB97M-V": 70.4, "PBE0-D3(BJ)": 79.7, "r²SCAN-D4": 67.5, "LC-ωPBE-D3(BJ)": 84.8, "ωB97M-V in C-PCM": 68.6}, {"member": "Si(CH₂SiH₃)(OH)₂–OSiH₃", "ωB97M-V": 64.9, "PBE0-D3(BJ)": 68.7, "r²SCAN-D4": 57.9, "LC-ωPBE-D3(BJ)": 75.9, "ωB97M-V in C-PCM": 62.4}], "agreement": {"margin": 4.0, "all methods": {"on_each_member's_sign": {"agree": 14, "disagree": 0}, "on_each_pair's_order": {"agree": 58, "disagree": 1, "too_close_to_tell": 32}}, "PBE0-D3(BJ) against ωB97M-V": {"on_each_member's_sign": {"agree": 14, "disagree": 0}, "on_each_pair's_order": {"agree": 61, "disagree": 0, "too_close_to_tell": 30}, "mean_difference": 3.06, "mean_absolute_difference_as_percent_of_the_mean_size": 6.1, "mean_absolute_difference_in_changes_between_members_as_percent_of_their_mean_size": 49.5}, "r²SCAN-D4 against ωB97M-V": {"on_each_member's_sign": {"agree": 14, "disagree": 0}, "on_each_pair's_order": {"agree": 60, "disagree": 0, "too_close_to_tell": 31}, "mean_difference": -8.11, "mean_absolute_difference_as_percent_of_the_mean_size": 12.6, "mean_absolute_difference_in_changes_between_members_as_percent_of_their_mean_size": 43.6}, "LC-ωPBE-D3(BJ) against ωB97M-V": {"on_each_member's_sign": {"agree": 14, "disagree": 0}, "on_each_pair's_order": {"agree": 62, "disagree": 0, "too_close_to_tell": 29}, "mean_difference": 11.3, "mean_absolute_difference_as_percent_of_the_mean_size": 17.5, "mean_absolute_difference_in_changes_between_members_as_percent_of_their_mean_size": 23.1}, "ωB97M-V in C-PCM against ωB97M-V": {"on_each_member's_sign": {"agree": 14, "disagree": 0}, "on_each_pair's_order": {"agree": 59, "disagree": 0, "too_close_to_tell": 32}, "mean_difference": -3.97, "mean_absolute_difference_as_percent_of_the_mean_size": 6.2, "mean_absolute_difference_in_changes_between_members_as_percent_of_their_mean_size": 28.2}, "CCSD(T) against ωB97M-V": {"on_each_member's_sign": {"agree": 4, "disagree": 0}, "on_each_pair's_order": {"agree": 3, "disagree": 0, "too_close_to_tell": 3}, "mean_difference": 2.8, "mean_absolute_difference_as_percent_of_the_mean_size": 4.7, "mean_absolute_difference_in_changes_between_members_as_percent_of_their_mean_size": 18.7}}}]}